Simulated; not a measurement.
{"reaction": "BBr3 + AlCl3 → BBr2Cl + AlBrCl2", "what": "Exchange of ligands in the gas: Br on B changes places with Cl on the Al of AlCl3.", "about": "One reaction of two uncharged molecules in the gas. The first is a precursor for atomic layer or chemical vapour deposition, a fragment of one or the product of its earlier exchanges, and the other a co-reactant, etchant, by-product or radical that it may meet. Such reactions run where doses overlap, and are only analogues of those on a surface. The reaction was listed by rule, so the same pair may react faster in another way, and its molecules may never have been made. Each is taken as a monomer, though some, such as BH3 and many of Al's, dimerise. Formulas show which atoms are joined, and no multiple bonds.", "method": {"program": "PySCF 2.15.1, in Gaussian basis sets with density fitting. Elements beyond Kr have scalar-relativistic core potentials, and lighter ones no relativity.", "search": "The learned potential OrbMol-v2 searched each molecule's shapes, conformers and spins. It sought the path from random guesses with the bonds half made, and by drawing the free molecules together, and followed each saddle down on both sides. Isomers of one complex are taken to interconvert freely.", "structures": "The lowest few forms of each molecule and the lowest path's saddles were relaxed in ωB97X-D3(BJ), in def2-TZVP with def2-SVP on C and H. So were that path's intermediates, and the reactants' complex and the deepest one where the potential binds them by over 34 kJ/mol, in one whole spin. That functional also gave the harmonic vibrations (by finite differences), the dipoles, the Mayer bond orders and the Hirshfeld charges, whose free atoms are spherical, spin-restricted Hartree–Fock ones.", "energies": "Single points on those structures in def2-TZVPD, with no counterpoise correction. ωB97M-V is the main method, and each molecule has the spin that is lowest in it. Open shells are unrestricted, and so is a singlet saddle, pair's complex or molecule with a partly filled d shell, where ωB97X-D3(BJ) finds that lower. Those states were tested for stability only in that functional, from which the others start. The d⁰ molecules of Cr, Ru and Os were tested too, unless a doubt says otherwise, but are taken as open shells only where all four functionals prefer that by 8 kJ/mol or more, since exact exchange favours it. Other singlet molecules are restricted and untested. r²SCAN has no exact exchange, and usually puts barriers too low. Spin–orbit coupling is left out, but for the levels of free O, OH and halogen atoms, which are from separate first-order PBE0 runs in our DFT code.", "CCSD(T)": "On restricted Hartree–Fock orbitals with a frozen core, in def2-TZVPP, plus MP2's change on going to def2-QZVPP. It isn't extrapolated to a complete basis. Transition metals' outer s and p shells, and the d shells of Ga to Br and In to I, are correlated in these valence bases with no counterpoise correction, which overbinds their saddles and complexes (by up to 26 kJ/mol, or 39%, in a few tests in MP2).", "thermal_terms": "Ideal gases at 1 bar, of rigid rotors with unscaled harmonic vibrations, each in one conformer. The entropy of modes under about 100 cm⁻¹ is damped by Grimme's formula. All the methods share these terms.", "rates": "Transition-state theory from the free reactants over each saddle, with Eckart's tunnelling. That is in series with their meeting, as hard spheres 5 Å across, and with the products' parting, by detailed balance with such a meeting (or for a single product, with its falling apart at kT/h). They're forward rates, in the limit of high pressure, with any complex in a steady state. An error of 10 kJ/mol changes one eightfold at 300 °C. The shared entropies' error can be tenfold too, and isn't in the spread."}, "known_errors": ["Against measurements on small molecules, ωB97M-V missed three of our five marks. Its reaction enthalpies are off by 7 kJ/mol on average (8%) in 27 cases with no transition metal, which passed, and by 20 (24%) in 14 with one, which missed. Its 16 rates of abstraction are off threefold on average, which passed. Its 12 other rates are off twentyfold, and their changes between like cases by 106%, which missed. The worst are its only two of transition metals: Ti(NMe2)4 with NH3 is ten million times too slow, for no known reason, and Fe(CO)4 with H2, which changes spin, 20,000 times too fast. Its 20 activation energies are off by 7 kJ/mol (42%), which missed. In that order CCSD(T), which lacks that Ti case, is off by 6%, 16%, elevenfold, eightfold and 21%. Four more cases have no calculated rate. Nearly all the rates are of silanes and germanes, and none is of Mo, W, Ru, Rh or Ir, nor of an exchange between centres, a silylation, an addition to an oxo or a transfer of O.", "In 47 random cases with a rate, most of them small, a separate search from other random starts gave one over ten times higher in 1 (2%), by 300,000 times, and over ten times lower in 2.", "DFT refines only the potential's lowest saddle for a stage, unless that fails. "], "molecules": {"BBr3": {"spin": "singlet", "reacting_bonds": ["B–Br 1.89 Å, order 1.38"], "charges_e": ["B +0.09"], "dipole_D": 0.0, "symmetry_number": 6}, "AlCl3": {"spin": "singlet", "reacting_bonds": ["Al–Cl 2.07 Å, order 1.27"], "charges_e": ["Al +0.54"], "dipole_D": 0.0, "symmetry_number": 6}, "BBr2Cl": {"spin": "singlet", "reacting_bonds": ["B–Cl 1.73 Å, order 1.36"], "charges_e": ["B +0.11"], "dipole_D": 0.04, "symmetry_number": 2}, "AlBrCl2": {"spin": "singlet", "reacting_bonds": ["Al–Br 2.22 Å, order 1.27"], "charges_e": ["Al +0.51"], "dipole_D": 0.16, "symmetry_number": 2}}, "reaction_enthalpy_at_298_K_kJ_mol": {"ωB97M-V": -10.3, "PW6B95-D3(BJ)": -10.1, "PBE0-D3(BJ)": -10.4, "r²SCAN-D4": -9.2, "CCSD(T)": -7.5, "range": "2.9 kJ/mol, 31% of their mean size", "signs": "agree"}, "of_which_zero_point_kJ_mol": 0.5, "reaction_entropy_at_298_K_J_mol_K": 18.0, "ωB97M-V_reaction_free_energy_at_1_bar_kJ_mol": {"100 °C": -16.9, "200 °C": -18.7, "300 °C": -20.4, "400 °C": -22.1}, "paths": [{"whole_spin": "singlet", "tries": 192, "path": "The lowest found. A lower one may exist.", "stages": [{"saddle_between": "the reactants' complex and an intermediate with both the old and the new bonds, by descents in DFT", "imaginary_mode_cm-1": "162i", "enthalpy_over_the_free_reactants_at_298_K_kJ_mol": {"ωB97M-V": -25.1, "PW6B95-D3(BJ)": -27.3, "PBE0-D3(BJ)": -30.2, "r²SCAN-D4": -23.7, "CCSD(T)": -20.5, "range": "9.7 kJ/mol, 38% of their mean size", "signs": "agree"}, "of_which_zero_point_kJ_mol": 0.8, "entropy_at_298_K_J_mol_K": -162.0, "parting": ["B–Br 2.01 Å, order 0.99", "Al–Cl 2.14 Å, order 0.98"], "forming": ["B–Cl 2.53 Å, order 0.31", "Al–Br 2.51 Å, order 0.56"], "charge_on_the_first_reactants_atoms_e": 0.16, "structure_Å": "Br 0.00 0.00 0.00; B -1.51 -1.11 0.21; Br -1.39 -2.92 -0.64; Br -2.68 -0.98 1.68; Al -2.17 -1.83 -2.76; Cl -3.53 -3.19 -3.56; Cl -2.99 -0.21 -1.63; Cl -0.43 -1.37 -3.82"}, {"saddle_between": "an intermediate with both the old and the new bonds and the products' complex, by descents in DFT", "imaginary_mode_cm-1": "127i", "enthalpy_over_the_free_reactants_at_298_K_kJ_mol": {"ωB97M-V": -30.8, "PW6B95-D3(BJ)": -33.2, "PBE0-D3(BJ)": -36.2, "r²SCAN-D4": -29.1, "CCSD(T)": -24.5, "range": "11.7 kJ/mol, 38% of their mean size", "signs": "agree"}, "of_which_zero_point_kJ_mol": 1.2, "entropy_at_298_K_J_mol_K": -163.9, "parting": ["B–Br 2.67 Å, order 0.30", "Al–Cl 2.38 Å, order 0.53"], "forming": ["B–Cl 1.85 Å, order 0.98", "Al–Br 2.29 Å, order 0.99"], "charge_on_the_first_reactants_atoms_e": -0.02, "structure_Å": "Br 0.00 0.00 0.00; B 1.60 -0.98 0.24; Br 1.81 -2.75 -0.39; Br 3.23 0.31 -1.43; Al 4.53 -0.03 0.42; Cl 5.29 1.67 1.35; Cl 5.64 -1.79 0.42; Cl 2.60 -0.52 1.72"}], "lowest_complexes_found": [{"what": "the products' complex", "enthalpy_over_the_free_reactants_at_298_K_kJ_mol": {"ωB97M-V": -43.7, "PW6B95-D3(BJ)": -46.0, "PBE0-D3(BJ)": -46.8, "r²SCAN-D4": -41.4, "range": "5.4 kJ/mol, 12% of their mean size", "signs": "agree"}, "entropy_at_298_K_J_mol_K": -143.8, "parting": ["B–Br 4.18 Å, order 0.00", "Al–Cl 3.72 Å, order 0.00"], "forming": ["B–Cl 1.71 Å, order 1.44", "Al–Br 2.24 Å, order 1.18"], "other_bonds_between_the_two": ["Br–Al 2.62 Å, order 0.41"], "charge_on_the_first_reactants_atoms_e": 0.07}, {"what": "an intermediate with both the old and the new bonds", "enthalpy_over_the_free_reactants_at_298_K_kJ_mol": {"ωB97M-V": -33.6, "PW6B95-D3(BJ)": -34.6, "PBE0-D3(BJ)": -41.4, "r²SCAN-D4": -30.1, "range": "11.3 kJ/mol, 32% of their mean size", "signs": "agree"}, "entropy_at_298_K_J_mol_K": -156.9, "parting": ["B–Br 2.14 Å, order 0.77", "Al–Cl 2.26 Å, order 0.72"], "forming": ["B–Cl 1.96 Å, order 0.79", "Al–Br 2.38 Å, order 0.76"], "charge_on_the_first_reactants_atoms_e": -0.04}, {"what": "the reactants' complex", "enthalpy_over_the_free_reactants_at_298_K_kJ_mol": {"ωB97M-V": -32.4, "PW6B95-D3(BJ)": -34.8, "PBE0-D3(BJ)": -34.8, "r²SCAN-D4": -30.0, "range": "4.8 kJ/mol, 15% of their mean size", "signs": "agree"}, "entropy_at_298_K_J_mol_K": -145.8, "parting": ["B–Br 1.96 Å, order 1.10", "Al–Cl 2.10 Å, order 1.14"], "forming": ["B–Cl 3.24 Å, order 0.06", "Al–Br 2.61 Å, order 0.43"], "charge_on_the_first_reactants_atoms_e": 0.26}]}], "rates": {"°C": [100, 200, 300, 400], "log10_rate_constant_cm3_per_molecule_and_s": {"ωB97M-V": [-11.6, -12.3, -12.7, -13.0], "PW6B95-D3(BJ)": [-11.3, -12.0, -12.5, -12.8], "PBE0-D3(BJ)": [-10.9, -11.7, -12.3, -12.6], "r²SCAN-D4": [-11.8, -12.4, -12.9, -13.1], "CCSD(T)": [-12.3, -12.8, -13.2, -13.4], "range": [1.4, 1.1, 0.9, 0.8]}, "ωB97M-V_log10_chance_per_collision": [-1.9, -2.7, -3.2, -3.5], "ωB97M-V_limited_at_300_°C_by": "a saddle", "ωB97M-V_tunnelling_factor_at_the_highest_saddle": [1.0, 1.0, 1.0, 1.0]}, "doubts": ["Some of these results are doubtful; see the notes after them."], "notes_on_the_results": {"doubts": ["Its highest saddle lies below the free reactants in electronic energy, where transition-state theory overstates the rate. No barrier was sought on the way into the complex before it."]}, "run_times": ["search over shapes, conformers and spins, with the learned potential OrbMol-v2, 4 runs (4 atoms): 12 to 15 s each on 4 vCPUs (AMD EPYC).", "ωB97X-D3(BJ) relaxations and vibrations, and single points in four functionals, in PySCF, 3 runs (4 atoms): 91 to 130 s each on 8 vCPUs (AMD EPYC).", "ωB97X-D3(BJ) relaxations and vibrations, and single points in four functionals, in PySCF (4 atoms): 68 s on 4 vCPUs (AMD EPYC).", "search for a reaction's path, with the learned potential OrbMol-v2, 2 runs (8 atoms): 111 to 218 s each on 16 vCPUs (AMD EPYC, Intel Xeon).", "ωB97X-D3(BJ) saddle search and vibrations, and single points in four functionals, in PySCF, 2 runs (8 atoms): 1,643 to 2,653 s each on 16 vCPUs (AMD EPYC, Intel Xeon).", "ωB97X-D3(BJ) relaxation of a complex, its vibrations, and single points in four functionals, in PySCF, 3 runs (8 atoms): 809 to 1,274 s each on 16 vCPUs (AMD EPYC).", "CCSD(T) in a triple-zeta basis, and MP2 in that and a quadruple-zeta one, in PySCF, 2 runs (8 atoms): 3,374 to 3,574 s each on 32 vCPUs (AMD EPYC).", "CCSD(T) in a triple-zeta basis, and MP2 in that and a quadruple-zeta one, in PySCF, 3 runs (4 atoms): 89 to 186 s each on 8 vCPUs (AMD EPYC).", "CCSD(T) in a triple-zeta basis, and MP2 in that and a quadruple-zeta one, in PySCF (4 atoms): 81 s on 4 vCPUs (AMD EPYC)."]}